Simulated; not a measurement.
{"series": "Wet etching by H₂F₃⁻, with 3 further water molecules: Si(SiH₃)–SiH₃, with H or F on the centre", "what_changes": "the number of F groups on the centre", "about": "These values are gathered from the members' own records, and the series may have further members that aren't given here. A pair of members is compared in the methods that have both. The methods disagree on it if two put it in opposite orders, each by more than any stated margin, and it's otherwise too close to tell if one is within that margin. Signs are counted likewise. A percentage is null where the mean size is within the margin. Agreement between methods doesn't show that they're right.", "quantities": [{"quantity": "the free-energy barrier at 25 °C, in kJ/mol, as the largest rise from the separate reactants, their complex or an intermediate", "methods_and_checks": ["Each cluster is a free molecule, whose name gives the bond that breaks after a dash, or as atoms 1 and 2 of its SMILES, and one step's rate isn't a film's etch rate. The functionals' values are def2-TZVPD single points by PySCF 2.15.1, in SMD water unless another continuum is named, on B3LYP-D4's structures, which a learned potential proposed, and with B3LYP-D4's vibrations. Any CCSD(T) is Psi4 1.11's DLPNO, with MP2's correction to the basis limit and ωB97M-V's solvation. The separate reactants are the cluster alone, and the etchant with its waters, each at 1 mol/L but for water, which is pure. Every method's barrier is along the path whose top is the lowest found by ωB97M-V, though it may start from a minimum beside that path, and every method's highest free energy is on that same path, which needn't be the lowest by the other methods. These calculations missed their check against measurements. ωB97M-V's barriers are 13 kJ/mol (17%) off on average for molecules in water, and order 49 of 53 clearly different pairs rightly, but its differences are about as far off as the measured ones are large. Against films' etch rates it's 27 kJ/mol (30%) off for Si, Ge and their compounds, and 44 (54%) too low for metals' oxides. It orders only 24 of 35 clear pairs of films rightly, and wrongly makes nitride faster than silica in dilute HF, and Ge slower than Si in H₂O₂."], "members": [{"member": "SiH₂(SiH₃)–SiH₃", "note": "Associative.", "ωB97M-V": 100.3, "PBE0-D3(BJ)": 107.0, "r²SCAN-D4": 97.1, "LC-ωPBE-D3(BJ)": 115.8, "CCSD(T)": 117.5, "ωB97M-V in C-PCM": 107.3}, {"member": "Si(SiH₃)F₂–SiH₃", "note": "Associative. Its record lists a doubt.", "ωB97M-V": 65.5, "PBE0-D3(BJ)": 72.1, "r²SCAN-D4": 66.2, "LC-ωPBE-D3(BJ)": 86.4, "CCSD(T)": 73.0, "ωB97M-V in C-PCM": 69.2}], "agreement": {"margin": 4.0, "all methods": {"on_each_member's_sign": {"agree": 2, "disagree": 0}, "on_each_pair's_order": {"agree": 1, "disagree": 0}}, "PBE0-D3(BJ) against ωB97M-V": {"on_each_member's_sign": {"agree": 2, "disagree": 0}, "on_each_pair's_order": {"agree": 1, "disagree": 0}, "mean_difference": 6.65, "mean_absolute_difference_as_percent_of_the_mean_size": 8.0, "mean_absolute_difference_in_changes_between_members_as_percent_of_their_mean_size": 0.3}, "r²SCAN-D4 against ωB97M-V": {"on_each_member's_sign": {"agree": 2, "disagree": 0}, "on_each_pair's_order": {"agree": 1, "disagree": 0}, "mean_difference": -1.25, "mean_absolute_difference_as_percent_of_the_mean_size": 2.4, "mean_absolute_difference_in_changes_between_members_as_percent_of_their_mean_size": 11.2}, "LC-ωPBE-D3(BJ) against ωB97M-V": {"on_each_member's_sign": {"agree": 2, "disagree": 0}, "on_each_pair's_order": {"agree": 1, "disagree": 0}, "mean_difference": 18.2, "mean_absolute_difference_as_percent_of_the_mean_size": 22.0, "mean_absolute_difference_in_changes_between_members_as_percent_of_their_mean_size": 15.5}, "CCSD(T) against ωB97M-V": {"on_each_member's_sign": {"agree": 2, "disagree": 0}, "on_each_pair's_order": {"agree": 1, "disagree": 0}, "mean_difference": 12.4, "mean_absolute_difference_as_percent_of_the_mean_size": 14.9, "mean_absolute_difference_in_changes_between_members_as_percent_of_their_mean_size": 27.9}, "ωB97M-V in C-PCM against ωB97M-V": {"on_each_member's_sign": {"agree": 2, "disagree": 0}, "on_each_pair's_order": {"agree": 1, "disagree": 0}, "mean_difference": 5.35, "mean_absolute_difference_as_percent_of_the_mean_size": 6.5, "mean_absolute_difference_in_changes_between_members_as_percent_of_their_mean_size": 9.5}}}, {"quantity": "the path's highest free energy above the separate reactants at 25 °C, in kJ/mol", "methods_and_checks": ["Each cluster is a free molecule, whose name gives the bond that breaks after a dash, or as atoms 1 and 2 of its SMILES, and one step's rate isn't a film's etch rate. The functionals' values are def2-TZVPD single points by PySCF 2.15.1, in SMD water unless another continuum is named, on B3LYP-D4's structures, which a learned potential proposed, and with B3LYP-D4's vibrations. Any CCSD(T) is Psi4 1.11's DLPNO, with MP2's correction to the basis limit and ωB97M-V's solvation. The separate reactants are the cluster alone, and the etchant with its waters, each at 1 mol/L but for water, which is pure. Every method's barrier is along the path whose top is the lowest found by ωB97M-V, though it may start from a minimum beside that path, and every method's highest free energy is on that same path, which needn't be the lowest by the other methods. These calculations missed their check against measurements. ωB97M-V's barriers are 13 kJ/mol (17%) off on average for molecules in water, and order 49 of 53 clearly different pairs rightly, but its differences are about as far off as the measured ones are large. Against films' etch rates it's 27 kJ/mol (30%) off for Si, Ge and their compounds, and 44 (54%) too low for metals' oxides. It orders only 24 of 35 clear pairs of films rightly, and wrongly makes nitride faster than silica in dilute HF, and Ge slower than Si in H₂O₂."], "members": [{"member": "SiH₂(SiH₃)–SiH₃", "ωB97M-V": 100.3, "PBE0-D3(BJ)": 107.0, "r²SCAN-D4": 97.1, "LC-ωPBE-D3(BJ)": 115.8, "CCSD(T)": 117.5, "ωB97M-V in C-PCM": 107.3}, {"member": "Si(SiH₃)F₂–SiH₃", "ωB97M-V": 60.6, "PBE0-D3(BJ)": 72.1, "r²SCAN-D4": 58.7, "LC-ωPBE-D3(BJ)": 86.4, "CCSD(T)": 73.0, "ωB97M-V in C-PCM": 69.2}], "agreement": {"margin": 4.0, "all methods": {"on_each_member's_sign": {"agree": 2, "disagree": 0}, "on_each_pair's_order": {"agree": 1, "disagree": 0}}, "PBE0-D3(BJ) against ωB97M-V": {"on_each_member's_sign": {"agree": 2, "disagree": 0}, "on_each_pair's_order": {"agree": 1, "disagree": 0}, "mean_difference": 9.1, "mean_absolute_difference_as_percent_of_the_mean_size": 11.3, "mean_absolute_difference_in_changes_between_members_as_percent_of_their_mean_size": 12.1}, "r²SCAN-D4 against ωB97M-V": {"on_each_member's_sign": {"agree": 2, "disagree": 0}, "on_each_pair's_order": {"agree": 1, "disagree": 0}, "mean_difference": -2.55, "mean_absolute_difference_as_percent_of_the_mean_size": 3.2, "mean_absolute_difference_in_changes_between_members_as_percent_of_their_mean_size": 3.3}, "LC-ωPBE-D3(BJ) against ωB97M-V": {"on_each_member's_sign": {"agree": 2, "disagree": 0}, "on_each_pair's_order": {"agree": 1, "disagree": 0}, "mean_difference": 20.7, "mean_absolute_difference_as_percent_of_the_mean_size": 25.7, "mean_absolute_difference_in_changes_between_members_as_percent_of_their_mean_size": 25.9}, "CCSD(T) against ωB97M-V": {"on_each_member's_sign": {"agree": 2, "disagree": 0}, "on_each_pair's_order": {"agree": 1, "disagree": 0}, "mean_difference": 14.8, "mean_absolute_difference_as_percent_of_the_mean_size": 18.4, "mean_absolute_difference_in_changes_between_members_as_percent_of_their_mean_size": 12.1}, "ωB97M-V in C-PCM against ωB97M-V": {"on_each_member's_sign": {"agree": 2, "disagree": 0}, "on_each_pair's_order": {"agree": 1, "disagree": 0}, "mean_difference": 7.8, "mean_absolute_difference_as_percent_of_the_mean_size": 9.7, "mean_absolute_difference_in_changes_between_members_as_percent_of_their_mean_size": 4.0}}}]}